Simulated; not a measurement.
{"series": "Selective deposition: Ru(tmm)(CO)₃ [tricarbonyl(trimethylenemethane)ruthenium] on a layer of tBuCOOH [pivalic acid] on each surface", "what_changes": "the surface", "about": "These values are gathered from the members' own records, and the series may have further members that aren't given here. A pair of members is compared in the methods that have both. The methods disagree on it if two put it in opposite orders, each by more than any stated margin, and it's otherwise too close to tell if one is within that margin. Signs are counted likewise. A percentage is null where the mean size is within the margin. Agreement between methods doesn't show that they're right.", "quantities": [{"quantity": "the whole precursor's adsorption energy on the full layer, in eV", "methods_and_checks": ["Plane-wave PAW DFT on slabs in the DFT code. Learned potentials proposed the structures, r²SCAN+rVV10 converged them, and any other method is a single point on those. Energies have no zero-point terms. Each member has the fastest of its searched reactions, by transition-state theory at 250 °C and 10 Pa, so the sort can change along the series. A product can fall back until its by-product leaves, or until a further step uses it up, which is assumed to take a second. An H atom that splits off an arriving molecule on a metal is assumed not to return. The layer is one packing in a small periodic cell, on an ideal slab, and a missing molecule repeats in every cell. A real layer has a range of gaps, and boundaries and dirt, and can spread aside to make room. A co-reactant can also change it, as by hydrolysing a silane's remaining ligands. So these numbers don't say whether a real film grows. No barrier in a layer has been checked against a measurement. Forty cases on layers were searched again, from another seed and with twice the effort. In r²SCAN+rVV10, 76 bound states moved by 0.06 eV on average (5% of the binding), and three were lower by 0.2 to 0.9 eV. 126 reactions' tops moved by 0.15 eV (13% of their mean distance from the gas's level): 12 were lower by 0.2 to 1.3 eV, and 14 higher by 0.2 to 1.0. So the fastest rate at 250 °C moved over a hundredfold on 17 of 75 faces. Both searches share their potentials and their rules for sites, and can miss the same path. These are calculated steps on ideal slabs, and no forecast of whether or where a film grows, even where the methods agree. A rule that we built on such steps called 22 of 50 published cases of selective deposition rightly (44%), where always saying “no selectivity” gets 25."], "members": [{"member": "amorphous SiO₂ with 4.1 OH per nm²", "r²SCAN+rVV10": -0.64, "rev-vdW-DF2": -0.56, "optB88-vdW": -0.89, "HSE06-D3(BJ)": -0.64, "ωB97M-V": -0.73}, {"member": "amorphous Si₃N₄ with 4.3 NH₂ and 4.3 NH per nm²", "r²SCAN+rVV10": -0.43, "rev-vdW-DF2": -0.38, "optB88-vdW": -0.58, "HSE06-D3(BJ)": -0.44, "ωB97M-V": -0.49}, {"member": "bare Cu(111)", "r²SCAN+rVV10": -0.46, "rev-vdW-DF2": -0.4, "optB88-vdW": -0.6}, {"member": "bare Ru(0001)", "r²SCAN+rVV10": -0.62, "rev-vdW-DF2": -0.5, "optB88-vdW": -0.77}, {"member": "methylated amorphous SiO₂ (a model of SiOCH), with 2.8 Si–CH₃ and 1.4 OH per nm²", "r²SCAN+rVV10": -0.55, "rev-vdW-DF2": -0.5, "optB88-vdW": -0.76, "HSE06-D3(BJ)": -0.63, "ωB97M-V": -0.59}]}, {"quantity": "the energy of the fastest reaction's top on the full layer, from the reactants, in eV", "methods_and_checks": ["Plane-wave PAW DFT on slabs in the DFT code. Learned potentials proposed the structures, r²SCAN+rVV10 converged them, and any other method is a single point on those. Energies have no zero-point terms. Each member has the fastest of its searched reactions, by transition-state theory at 250 °C and 10 Pa, so the sort can change along the series. A product can fall back until its by-product leaves, or until a further step uses it up, which is assumed to take a second. An H atom that splits off an arriving molecule on a metal is assumed not to return. The layer is one packing in a small periodic cell, on an ideal slab, and a missing molecule repeats in every cell. A real layer has a range of gaps, and boundaries and dirt, and can spread aside to make room. A co-reactant can also change it, as by hydrolysing a silane's remaining ligands. So these numbers don't say whether a real film grows. No barrier in a layer has been checked against a measurement. Forty cases on layers were searched again, from another seed and with twice the effort. In r²SCAN+rVV10, 76 bound states moved by 0.06 eV on average (5% of the binding), and three were lower by 0.2 to 0.9 eV. 126 reactions' tops moved by 0.15 eV (13% of their mean distance from the gas's level): 12 were lower by 0.2 to 1.3 eV, and 14 higher by 0.2 to 1.0. So the fastest rate at 250 °C moved over a hundredfold on 17 of 75 faces. Both searches share their potentials and their rules for sites, and can miss the same path. These are calculated steps on ideal slabs, and no forecast of whether or where a film grows, even where the methods agree. A rule that we built on such steps called 22 of 50 published cases of selective deposition rightly (44%), where always saying “no selectivity” gets 25."], "members": [{"member": "amorphous SiO₂ with 4.1 OH per nm²", "note": "[C₅H₉O₂]* + Ru(tmm)(CO)₃ → [C₅H₉O₂]Ru(tmm)(CO)₂* + CO, where the inhibitor's group is in square brackets.", "r²SCAN+rVV10": 1.55, "rev-vdW-DF2": 1.57, "optB88-vdW": 1.16, "HSE06-D3(BJ)": 1.53, "ωB97M-V": 1.28}, {"member": "amorphous Si₃N₄ with 4.3 NH₂ and 4.3 NH per nm²", "note": "[C₅H₉O₂]* + Ru(tmm)(CO)₃ → [C₅H₉O₂]Ru(tmm)(CO)₂* + CO, where the inhibitor's group is in square brackets. ", "rev-vdW-DF2": 1.72, "optB88-vdW": 1.43, "ωB97M-V": 1.41}, {"member": "bare Cu(111)", "note": "Ru(tmm)(CO)₃ → Ru(tmm)(CO)₂* + CO*. Somewhere on its path inhibitors have moved across the face, with no barrier calculated for that.", "r²SCAN+rVV10": 1.52, "rev-vdW-DF2": 2.38, "optB88-vdW": 2.29}, {"member": "bare Ru(0001)", "note": "Ru(tmm)(CO)₃ → C₇H₅O₃Ru* + H*, by C–H scission. Its top is a constrained structure, and no saddle. Somewhere on its path inhibitors have moved across the face, with no barrier calculated for that.", "r²SCAN+rVV10": 1.0, "rev-vdW-DF2": 1.4, "optB88-vdW": 1.14}, {"member": "methylated amorphous SiO₂ (a model of SiOCH), with 2.8 Si–CH₃ and 1.4 OH per nm²", "note": "O–H* + Ru(tmm)(CO)₃ → O–Ru(CO)₃(tmm·H)*.", "r²SCAN+rVV10": 0.94, "rev-vdW-DF2": 0.95, "optB88-vdW": 0.65, "HSE06-D3(BJ)": 0.95, "ωB97M-V": 1.07}]}, {"quantity": "the whole precursor's adsorption energy on the layer with one molecule missing, in eV", "methods_and_checks": ["Plane-wave PAW DFT on slabs in the DFT code. Learned potentials proposed the structures, r²SCAN+rVV10 converged them, and any other method is a single point on those. Energies have no zero-point terms. Each member has the fastest of its searched reactions, by transition-state theory at 250 °C and 10 Pa, so the sort can change along the series. A product can fall back until its by-product leaves, or until a further step uses it up, which is assumed to take a second. An H atom that splits off an arriving molecule on a metal is assumed not to return. The layer is one packing in a small periodic cell, on an ideal slab, and a missing molecule repeats in every cell. A real layer has a range of gaps, and boundaries and dirt, and can spread aside to make room. A co-reactant can also change it, as by hydrolysing a silane's remaining ligands. So these numbers don't say whether a real film grows. No barrier in a layer has been checked against a measurement. Forty cases on layers were searched again, from another seed and with twice the effort. In r²SCAN+rVV10, 76 bound states moved by 0.06 eV on average (5% of the binding), and three were lower by 0.2 to 0.9 eV. 126 reactions' tops moved by 0.15 eV (13% of their mean distance from the gas's level): 12 were lower by 0.2 to 1.3 eV, and 14 higher by 0.2 to 1.0. So the fastest rate at 250 °C moved over a hundredfold on 17 of 75 faces. Both searches share their potentials and their rules for sites, and can miss the same path. These are calculated steps on ideal slabs, and no forecast of whether or where a film grows, even where the methods agree. A rule that we built on such steps called 22 of 50 published cases of selective deposition rightly (44%), where always saying “no selectivity” gets 25."], "members": [{"member": "amorphous SiO₂ with 4.1 OH per nm²", "r²SCAN+rVV10": -0.72, "rev-vdW-DF2": -0.64, "optB88-vdW": -0.96, "HSE06-D3(BJ)": -0.75, "ωB97M-V": -0.76}, {"member": "amorphous Si₃N₄ with 4.3 NH₂ and 4.3 NH per nm²", "r²SCAN+rVV10": -0.72, "rev-vdW-DF2": -0.63, "optB88-vdW": -0.97, "HSE06-D3(BJ)": -0.72, "ωB97M-V": -0.82}, {"member": "bare Cu(111)", "r²SCAN+rVV10": -1.16, "rev-vdW-DF2": -0.32, "optB88-vdW": -0.47}, {"member": "bare Ru(0001)", "note": "It binds more strongly beyond a barrier to its entry.", "r²SCAN+rVV10": -0.56, "rev-vdW-DF2": -0.43, "optB88-vdW": -0.7}]}, {"quantity": "the energy of the fastest reaction's top on the layer with one molecule missing, from the reactants, in eV", "methods_and_checks": ["Plane-wave PAW DFT on slabs in the DFT code. Learned potentials proposed the structures, r²SCAN+rVV10 converged them, and any other method is a single point on those. Energies have no zero-point terms. Each member has the fastest of its searched reactions, by transition-state theory at 250 °C and 10 Pa, so the sort can change along the series. A product can fall back until its by-product leaves, or until a further step uses it up, which is assumed to take a second. An H atom that splits off an arriving molecule on a metal is assumed not to return. The layer is one packing in a small periodic cell, on an ideal slab, and a missing molecule repeats in every cell. A real layer has a range of gaps, and boundaries and dirt, and can spread aside to make room. A co-reactant can also change it, as by hydrolysing a silane's remaining ligands. So these numbers don't say whether a real film grows. No barrier in a layer has been checked against a measurement. Forty cases on layers were searched again, from another seed and with twice the effort. In r²SCAN+rVV10, 76 bound states moved by 0.06 eV on average (5% of the binding), and three were lower by 0.2 to 0.9 eV. 126 reactions' tops moved by 0.15 eV (13% of their mean distance from the gas's level): 12 were lower by 0.2 to 1.3 eV, and 14 higher by 0.2 to 1.0. So the fastest rate at 250 °C moved over a hundredfold on 17 of 75 faces. Both searches share their potentials and their rules for sites, and can miss the same path. These are calculated steps on ideal slabs, and no forecast of whether or where a film grows, even where the methods agree. A rule that we built on such steps called 22 of 50 published cases of selective deposition rightly (44%), where always saying “no selectivity” gets 25."], "members": [{"member": "amorphous SiO₂ with 4.1 OH per nm²", "note": "O–H* + Ru(tmm)(CO)₃ → O–Ru(CO)₃(tmm·H)*.", "r²SCAN+rVV10": 0.91, "rev-vdW-DF2": 1.0, "optB88-vdW": 0.68, "HSE06-D3(BJ)": 0.97, "ωB97M-V": 0.85}, {"member": "amorphous Si₃N₄ with 4.3 NH₂ and 4.3 NH per nm²", "note": "[C₅H₉O₂]* + Ru(tmm)(CO)₃ → [C₅H₉O₂]Ru(tmm)(CO)₂* + CO, where the inhibitor's group is in square brackets.", "r²SCAN+rVV10": 1.18, "rev-vdW-DF2": 1.28, "optB88-vdW": 0.86, "HSE06-D3(BJ)": 1.18, "ωB97M-V": 0.9}, {"member": "bare Cu(111)", "note": "Ru(tmm)(CO)₃ → Ru(tmm)(CO)₂* + CO*. Somewhere on its path inhibitors have moved across the face, with no barrier calculated for that.", "r²SCAN+rVV10": -0.79, "rev-vdW-DF2": 0.1, "optB88-vdW": -0.03}, {"member": "bare Ru(0001)", "note": "Ru(tmm)(CO)₃ → C₇H₅O₃Ru* + H*, by C–H scission. Its top is a constrained structure, and no saddle. Somewhere on its path inhibitors have moved across the face, with no barrier calculated for that.", "r²SCAN+rVV10": -0.14, "rev-vdW-DF2": 0.16, "optB88-vdW": -0.14}]}]}